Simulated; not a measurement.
{"material": "Pna2₁ LiB₃O₅(100) on Fd-3m ZnAl₂S₄(110)", "family": "junctions of semiconductors and insulators", "design": {"substrate": "ZnAl2S4", "film": "LiB3O5", "fit": 1}, "method": "One abrupt interface between two stoichiometric slabs in vacuum, at 0 K, with the film strained to the substrate. Indices are on the axes of each space group's standard setting. Each crystal was relaxed beforehand in r²SCAN+rVV10 in VASP. The learned potential PET-MAD ranked its faces and endings, and with D3 chose the arrangement, and but for magnetic metals and some other magnets set the film's thinning and inner displacements and each slab's far face, which DFT holds as they are. r²SCAN+rVV10 in our DFT code (PAW, 480 eV, dipole correction) relaxed up to 6 Å on each side of the interface, and the same atoms of each slab alone, for up to three pairs of endings. The values are those of the pair with the highest work of separation less the cost of its two cuts, which is the potential's less what the bare slabs gain in DFT. Band edges are those of the unstrained bulk crystals in HSE06, plus any spin–orbit shift from r²SCAN in VASP, lined up by the atoms' potentials in each slab's middle, and followed to the interface along any field there.", "check_against_measurements": {"summary": "The valence offsets were compared with published measurements on 103 pairs, whatever face was measured, and the conduction offsets on 40, many of them derived from measured gaps. They were 0.91 and 0.93 eV off (root mean square). Half of the valence offsets were within 0.38 eV, but 19 missed by over 1 eV, and the worst by 3.9 eV. Sorted afterwards, those with a face that is said to be made neutral by a partly filled plane, or with a warning of a field, did no better than predicting no change, and those with a gap of over 6 eV were about 1.2 eV off. The work and the dipole are unchecked. About a fifth of the library was added after this comparison: most of its magnets, ordered alloys and semimetals, every crystal of over 24 atoms, and those with Pr, Nd or a noble gas.", "properties": {"valence offset": {"bar": "missed, with a mean error in a change of 0.92 eV, against a bar of 0.35 and 1.76 for predicting no change", "least_change_taken_as_resolved": "0.95 eV"}, "conduction offset": {"bar": "missed, with a mean error in a change of 0.70 eV, against a bar of 0.35 and 1.42 for predicting no change", "least_change_taken_as_resolved": "0.95 eV"}}}, "known_limit": "Our DFT code often warns that a k-mesh, which is shifted off Γ, lacks the crystal's symmetry. For 107 bulk crystals with that warning, the HSE06 gaps were within 0.1 eV of VASP's. Its effect on the slabs is untested.", "warnings": ["Only those faces of LiB₃O₅ that have small cells were tried, so it may have one of lower energy.", "Nothing tests how far the two crystals would react in time, or whether this interface could be grown. Other faces, endings or oxygen contents can give very different values."], "caution": "Some of these results are doubtful; see the notes after them.", "substrate": {"formula": "ZnAl2S4", "space_group": "Fd-3m", "lattice_lengths_A": [9.982, 9.982, 9.982], "face": "(110)", "cells_in_the_ending": 1, "outer_planes_before_relaxing": "AlS₂, Zn₂Al₂S₄ at 1.9 Å (the cut goes through a plane of Al₂S₄, and leaves it partly filled, with AlS₂)", "on_the_relaxed_bare_face": "each element's outermost atom lies at a depth of 0.0 Å for S, 0.8 Å for Al and 1.8 Å for Zn", "hse06_gap_eV": 3.41, "r2scan_rvv10_gap_without_spin_orbit_coupling_eV": 2.87, "spin_orbit_coupling_included": true, "bare_ionisation_energy_eV": 7.51, "bare_electron_affinity_eV": 4.1}, "film": {"formula": "LiB3O5", "space_group": "Pna2_1", "lattice_lengths_A": [8.302, 7.328, 5.168], "face": "(100)", "cells_in_the_ending": 1, "outer_planes_before_relaxing": "LiO, B at 1.1 Å, O₂ at 1.6 Å, BO at 2.3 Å (the cut goes through a plane of LiO₂, and leaves it partly filled, with LiO)", "on_the_relaxed_bare_face": "each element's outermost atom lies at a depth of 0.0 Å for Li, 0.1 Å for O and 1.2 Å for B", "note": "The lattice lengths are the unstrained crystal's, and the bare levels the strained film's.", "hse06_gap_eV": 8.42, "r2scan_rvv10_gap_without_spin_orbit_coupling_eV": 7.15, "spin_orbit_coupling_included": false, "bare_ionisation_energy_eV": 8.13, "bare_electron_affinity_eV": -0.29}, "fit": "2 cells of LiB₃O₅(100) on 1 of ZnAl₂S₄(110), with [010] along [1-10], in 70.5 Å² and 264 atoms; the film is strained by −3.4% and −3.7% in the plane and +4.0% along its normal", "values": {"valence_offset_eV": -4.22, "conduction_offset_eV": 0.78, "work_of_separation_J_per_m2": 0.99, "shortest_distance_across_A": 1.85, "interface_dipole_eV": -3.6, "alignment": "straddling (type I), with the lower conduction edge in ZnAl₂S₄ and the higher valence edge in ZnAl₂S₄"}, "standard_errors": {}, "definitions": {"valence_offset_eV": "The film's valence edge less the substrate's.", "conduction_offset_eV": "The film's conduction edge less the substrate's.", "work_of_separation_J_per_m2": "The energy to part the interface into two relaxed slabs, with the film still strained.", "shortest_distance_across_A": "The shortest distance between an atom of the substrate and one of the film.", "interface_dipole_eV": "How far joining raises the film's levels against the substrate's, from where a common vacuum level puts them."}, "search": ["the learned potential PET-MAD, with D3's dispersion, relaxed 32 placings of 2 pairs of endings, and has a work of separation of 1.12 J/m² for this one", "ZnAl₂S₄ ends, before relaxing and in one cell of its face, in AlS₂, Zn₂Al₂S₄ at 1.9 Å (the cut goes through a plane of Al₂S₄, and leaves it partly filled, with AlS₂)", "LiB₃O₅ ends, before relaxing and in one cell of its face, in LiO, B at 1.1 Å, O₂ at 1.6 Å, BO at 2.3 Å (the cut goes through a plane of LiO₂, and leaves it partly filled, with LiO)"], "other_endings": ["in the same DFT with LiB₃O₅ ending in O, B at 0.4 Å, BO at 0.7 Å, LiO₂ at 1.2 Å (the cut goes through a plane of O₂, and leaves it partly filled, with O), which ranks 0.07 J/m² behind: valence offset −2.23 eV, conduction offset +2.77 eV, dipole −1.23 eV and work of separation 0.84 J/m², with a bare ionisation energy of 8.52 eV for LiB₃O₅ and O–Al nearest across (its joined cell's furthest atom, of Li, moved 1.66 Å; less sure, for a rearranged joined cell)"], "bonding": "shortest distance across 1.85 Å (O–Al, the film's atom first); contacts within 1.17 times their covalent radii and 0.7 Å of both atoms' shortest: O–Al 1.4 per nm² at 1.85 Å, O–Zn 1.4 per nm² at 1.96 Å, Li–S 4.3 per nm² at 2.28–2.45 Å", "structure": {"cell_A": [[7.058, 0.0, 0.0], [0.0, 9.982, 0.0], [0.0, 0.0, 60.48]], "symbols": "S Al S Zn Zn Al Al S S S S S S Al Al S S Zn Zn Al Al S S S S S S Al Al S S Zn Zn Al Al S S S S S S Al Al S S Zn Zn Al Al S S S S S S Al Al S S Zn Zn Al Al S S S S S S Al Al S S Zn Zn Al Al S S S S S Al S O Li B O O O B B O O B B O O O Li O B B O Li O O O B B O O B B O O O Li O B B O Li O O O B B O O B B O O O Li O B B O Li O O O B B O O B B O O O Li O B B O Li O O O B B O O B B O O O B Li O O Li B O O O B B O O B B O O O Li O B B O Li O O O B B O O B B O O O Li O B B O Li O O O B B O O B B O O O Li O B B O Li O O O B B O O B B O O O Li O B B O Li O O O B B O O B B O O O B Li O", "substrate_atoms": 84, "positions_from_the_learned_potential_A": [[7.06, 0.9, 7.36], [7.05, 8.89, 8.15], [7.05, 6.54, 7.84], [7.06, 2.34, 9.17], [3.53, 9.71, 10.01], [5.54, 6.06, 9.64], [1.51, 6.06, 9.65], [1.7, 8.53, 9.63], [1.84, 3.85, 9.35], [5.36, 8.53, 9.63], [5.21, 3.85, 9.35], [7.06, 6.34, 11.36], [3.53, 6.12, 10.98], [3.53, 3.75, 10.97], [7.06, 8.76, 11.39], [7.06, 1.15, 11.35], [3.53, 1.41, 11.39], [3.53, 7.4, 12.97], [7.06, 4.83, 13.15], [1.75, 1.3, 13.02], [5.31, 1.3, 13.02], [5.12, 3.66, 12.98], [5.38, 8.84, 13.06], [1.93, 3.66, 12.98], [1.67, 8.83, 13.06], [3.53, 1.34, 14.66], [7.06, 1.16, 14.66], [0.0, 8.73, 14.79], [3.53, 3.74, 14.79], [3.53, 6.15, 14.92], [7.06, 6.33, 14.92], [7.06, 2.5, 16.55], [3.53, 0.0, 16.55], [5.29, 6.24, 16.55], [1.76, 6.24, 16.55], [1.63, 8.64, 16.55], [1.89, 3.84, 16.55], [5.42, 8.64, 16.55], [5.16, 3.84, 16.55], [0.0, 6.33, 18.19], [3.53, 6.15, 18.19], [3.53, 3.74, 18.32], [0.0, 8.73, 18.32], [7.06, 1.16, 18.44], [3.53, 1.34, 18.44], [3.53, 7.49, 20.08], [0.0, 4.99, 20.08], [1.76, 1.25, 20.08], [5.29, 1.25, 20.08], [5.16, 3.65, 20.08], [5.42, 8.83, 20.08], [1.89, 3.65, 20.08], [1.63, 8.83, 20.08], [3.53, 1.34, 21.71], [0.0, 1.16, 21.71], [0.0, 8.73, 21.84], [3.53, 3.74, 21.84], [3.53, 6.15, 21.97], [0.0, 6.33, 21.97], [0.0, 2.43, 23.68], [3.55, 9.9, 23.59], [5.3, 6.27, 23.62], [1.78, 6.28, 23.62], [1.62, 8.65, 23.62], [1.86, 3.84, 23.56], [5.47, 8.65, 23.64], [5.19, 3.83, 23.53], [0.02, 6.36, 25.25], [3.54, 6.12, 25.22], [3.54, 3.72, 25.24], [0.07, 8.71, 25.59], [0.03, 1.11, 25.61], [3.43, 1.34, 25.42], [3.51, 7.39, 27.23], [0.1, 5.11, 27.16], [1.78, 1.17, 27.35], [5.15, 1.15, 26.91], [5.39, 3.62, 26.83], [5.39, 8.84, 27.21], [1.89, 3.62, 27.05], [1.72, 8.82, 27.24], [3.77, 1.63, 28.78], [3.75, 3.95, 28.31], [3.75, 5.98, 29.09], [3.96, 3.52, 53.01], [3.35, 5.14, 53.12], [4.17, 2.78, 51.97], [3.54, 6.49, 51.81], [5.01, 3.12, 50.87], [2.46, 5.01, 50.34], [3.43, 5.88, 50.57], [5.1, 7.35, 49.76], [4.37, 6.2, 49.59], [0.96, 3.58, 49.33], [2.02, 4.53, 49.06], [6.87, 3.68, 48.7], [5.92, 2.66, 48.71], [3.13, 3.82, 48.34], [1.61, 5.62, 48.14], [4.59, 5.08, 47.98], [6.5, 4.72, 47.87], [0.46, 5.58, 47.45], [2.81, 3.06, 47.26], [3.79, 7.12, 46.88], [5.69, 2.49, 46.62], [1.69, 3.15, 46.51], [0.18, 6.33, 46.34], [4.34, 5.09, 45.98], [3.44, 6.1, 46.02], [1.26, 7.05, 45.62], [2.33, 6.11, 45.27], [5.86, 3.62, 45.07], [4.79, 4.55, 44.72], [6.97, 3.61, 44.32], [0.81, 2.6, 44.36], [3.7, 3.82, 44.04], [5.2, 5.63, 43.8], [2.14, 4.94, 43.71], [0.25, 4.62, 43.44], [6.32, 5.53, 43.07], [3.99, 3.06, 42.95], [3.01, 7.15, 42.53], [1.12, 2.42, 42.29], [5.14, 3.11, 42.24], [6.62, 6.29, 41.97], [2.47, 5.12, 41.65], [3.36, 6.13, 41.67], [5.55, 7.04, 41.3], [4.49, 6.11, 40.95], [0.96, 3.62, 40.76], [2.02, 4.55, 40.4], [6.89, 3.64, 40.03], [6.0, 2.62, 40.05], [3.09, 3.79, 39.73], [1.61, 5.61, 39.46], [4.64, 4.91, 39.41], [6.54, 4.66, 39.17], [0.46, 5.56, 38.76], [2.79, 3.04, 38.63], [3.78, 7.11, 38.26], [5.67, 2.44, 37.99], [1.67, 3.14, 37.89], [0.17, 6.32, 37.67], [4.34, 5.09, 37.35], [3.44, 6.1, 37.38], [1.26, 7.05, 36.98], [2.33, 6.11, 36.63], [5.86, 3.62, 36.43], [4.79, 4.55, 36.08], [6.97, 3.61, 35.69], [0.81, 2.6, 35.72], [3.71, 3.82, 35.35], [5.22, 5.64, 35.17], [2.16, 4.98, 35.12], [0.26, 4.62, 34.79], [6.33, 5.55, 34.43], [4.0, 3.07, 34.26], [2.95, 7.2, 33.83], [1.08, 2.61, 33.74], [5.14, 3.12, 33.54], [6.63, 6.32, 33.33], [2.39, 5.14, 32.94], [3.32, 6.17, 32.98], [5.52, 7.04, 32.64], [4.48, 6.09, 32.36], [0.81, 3.67, 32.08], [1.46, 4.89, 31.97], [6.92, 3.38, 31.11], [6.02, 2.41, 31.36], [1.2, 5.74, 30.95], [6.89, 4.07, 29.95], [0.42, 5.34, 29.86], [5.1, 0.87, 30.51], [0.2, 6.11, 28.81], [3.96, 8.51, 53.01], [3.35, 0.15, 53.12], [4.17, 7.77, 51.97], [3.54, 1.5, 51.81], [5.01, 8.11, 50.87], [2.46, 0.02, 50.34], [3.43, 0.89, 50.57], [5.1, 2.36, 49.76], [4.37, 1.21, 49.59], [0.96, 8.57, 49.33], [2.02, 9.52, 49.06], [6.87, 8.67, 48.7], [5.92, 7.65, 48.71], [3.13, 8.81, 48.34], [1.61, 0.63, 48.14], [4.59, 0.09, 47.98], [6.5, 9.71, 47.87], [0.46, 0.59, 47.45], [2.81, 8.05, 47.26], [3.79, 2.13, 46.88], [5.69, 7.48, 46.62], [1.69, 8.14, 46.51], [0.18, 1.34, 46.34], [4.34, 0.1, 45.98], [3.44, 1.11, 46.02], [1.26, 2.06, 45.62], [2.33, 1.12, 45.27], [5.86, 8.61, 45.07], [4.79, 9.55, 44.72], [6.97, 8.6, 44.32], [0.81, 7.59, 44.36], [3.7, 8.81, 44.04], [5.2, 0.64, 43.8], [2.14, 9.93, 43.71], [0.25, 9.61, 43.44], [6.32, 0.54, 43.07], [3.99, 8.05, 42.95], [3.01, 2.16, 42.53], [1.12, 7.41, 42.29], [5.14, 8.1, 42.24], [6.62, 1.3, 41.97], [2.47, 0.13, 41.65], [3.36, 1.14, 41.67], [5.55, 2.05, 41.3], [4.49, 1.12, 40.95], [0.96, 8.61, 40.76], [2.02, 9.54, 40.4], [6.89, 8.63, 40.03], [6.0, 7.62, 40.05], [3.09, 8.78, 39.73], [1.61, 0.62, 39.46], [4.64, 9.9, 39.41], [6.54, 9.65, 39.17], [0.46, 0.56, 38.76], [2.79, 8.03, 38.63], [3.78, 2.12, 38.26], [5.67, 7.43, 37.99], [1.67, 8.13, 37.89], [0.17, 1.33, 37.67], [4.34, 0.1, 37.35], [3.44, 1.11, 37.38], [1.26, 2.06, 36.98], [2.33, 1.12, 36.63], [5.86, 8.61, 36.43], [4.79, 9.55, 36.08], [6.97, 8.6, 35.69], [0.81, 7.59, 35.72], [3.71, 8.81, 35.38], [5.22, 0.64, 35.18], [2.15, 9.9, 35.19], [0.27, 9.62, 34.82], [6.36, 0.56, 34.47], [3.98, 8.05, 34.28], [2.99, 2.18, 33.84], [1.05, 7.55, 33.72], [5.12, 8.12, 33.57], [6.68, 1.33, 33.38], [2.46, 0.09, 33.02], [3.36, 1.13, 33.04], [5.59, 2.02, 32.69], [4.52, 1.05, 32.39], [0.83, 8.7, 32.1], [1.65, 9.8, 31.96], [6.81, 8.62, 31.23], [5.92, 7.64, 31.36], [1.65, 0.59, 30.84], [6.66, 9.57, 30.24], [0.66, 0.46, 29.86], [5.78, 7.27, 29.15], [0.62, 1.19, 28.76]], "relaxed_positions_A": [[7.06, 0.9, 7.36], [7.05, 8.89, 8.15], [7.05, 6.54, 7.84], [7.06, 2.34, 9.17], [3.53, 9.71, 10.01], [5.54, 6.06, 9.64], [1.51, 6.06, 9.65], [1.7, 8.53, 9.63], [1.84, 3.85, 9.35], [5.36, 8.53, 9.63], [5.21, 3.85, 9.35], [7.06, 6.34, 11.36], [3.53, 6.12, 10.98], [3.53, 3.75, 10.97], [7.06, 8.76, 11.39], [7.06, 1.15, 11.35], [3.53, 1.41, 11.39], [3.53, 7.4, 12.97], [7.06, 4.83, 13.15], [1.75, 1.3, 13.02], [5.31, 1.3, 13.02], [5.12, 3.66, 12.98], [5.38, 8.84, 13.06], [1.93, 3.66, 12.98], [1.67, 8.83, 13.06], [3.53, 1.34, 14.66], [7.06, 1.16, 14.66], [0.0, 8.73, 14.79], [3.53, 3.74, 14.79], [3.53, 6.15, 14.92], [7.06, 6.33, 14.92], [7.06, 2.5, 16.55], [3.53, 0.0, 16.55], [5.29, 6.24, 16.55], [1.76, 6.24, 16.55], [1.63, 8.64, 16.55], [1.89, 3.84, 16.55], [5.42, 8.64, 16.55], [5.16, 3.84, 16.55], [0.0, 6.33, 18.19], [3.53, 6.15, 18.19], [3.53, 3.74, 18.32], [0.0, 8.73, 18.32], [7.06, 1.16, 18.44], [3.53, 1.34, 18.44], [3.53, 7.49, 20.08], [0.0, 4.99, 20.08], [1.76, 1.25, 20.08], [5.29, 1.25, 20.08], [5.16, 3.65, 20.08], [5.42, 8.83, 20.08], [1.89, 3.65, 20.08], [1.63, 8.83, 20.08], [3.53, 1.34, 21.71], [0.0, 1.16, 21.71], [0.0, 8.73, 21.84], [3.53, 3.74, 21.84], [3.53, 6.15, 21.97], [0.0, 6.33, 21.97], [-0.01, 2.44, 23.65], [3.54, 9.92, 23.57], [5.29, 6.28, 23.61], [1.77, 6.28, 23.6], [1.62, 8.66, 23.64], [1.85, 3.84, 23.58], [5.46, 8.66, 23.65], [5.18, 3.83, 23.55], [0.01, 6.38, 25.25], [3.53, 6.13, 25.24], [3.52, 3.73, 25.24], [0.06, 8.73, 25.57], [0.01, 1.13, 25.62], [3.4, 1.35, 25.45], [3.48, 7.44, 27.19], [0.09, 5.12, 27.13], [1.74, 1.19, 27.35], [5.12, 1.18, 26.92], [5.37, 3.64, 26.86], [5.37, 8.86, 27.22], [1.87, 3.63, 27.08], [1.67, 8.82, 27.31], [3.76, 1.66, 28.82], [3.74, 3.98, 28.33], [3.74, 6.02, 29.11], [3.98, 3.46, 53.0], [3.37, 5.09, 53.11], [4.19, 2.72, 51.97], [3.56, 6.43, 51.8], [5.03, 3.07, 50.86], [2.48, 4.96, 50.33], [3.45, 5.82, 50.56], [5.12, 7.29, 49.76], [4.38, 6.14, 49.58], [0.97, 3.52, 49.32], [2.04, 4.47, 49.05], [6.88, 3.62, 48.7], [5.94, 2.61, 48.71], [3.14, 3.76, 48.33], [1.63, 5.56, 48.13], [4.6, 5.02, 47.98], [6.51, 4.67, 47.87], [0.48, 5.53, 47.44], [2.83, 3.0, 47.25], [3.81, 7.07, 46.87], [5.71, 2.43, 46.61], [1.71, 3.09, 46.5], [0.2, 6.28, 46.33], [4.36, 5.04, 45.98], [3.46, 6.05, 46.01], [1.28, 6.99, 45.61], [2.34, 6.06, 45.26], [5.87, 3.56, 45.06], [4.81, 4.5, 44.71], [6.99, 3.56, 44.32], [0.82, 2.54, 44.35], [3.72, 3.77, 44.03], [5.21, 5.58, 43.8], [2.16, 4.89, 43.71], [0.26, 4.56, 43.44], [6.34, 5.48, 43.06], [4.01, 3.0, 42.94], [3.03, 7.1, 42.52], [1.13, 2.37, 42.29], [5.16, 3.06, 42.23], [6.64, 6.23, 41.96], [2.48, 5.06, 41.65], [3.38, 6.07, 41.67], [5.57, 6.99, 41.29], [4.51, 6.06, 40.94], [0.98, 3.56, 40.75], [2.04, 4.5, 40.39], [6.91, 3.58, 40.02], [6.01, 2.57, 40.04], [3.11, 3.74, 39.72], [1.63, 5.56, 39.46], [4.66, 4.86, 39.4], [6.56, 4.6, 39.16], [0.48, 5.5, 38.75], [2.81, 2.98, 38.63], [3.79, 7.06, 38.25], [5.69, 2.39, 37.98], [1.69, 3.08, 37.89], [0.19, 6.26, 37.66], [4.36, 5.04, 37.34], [3.46, 6.05, 37.37], [1.28, 6.99, 36.97], [2.34, 6.06, 36.63], [5.87, 3.56, 36.43], [4.81, 4.5, 36.08], [6.99, 3.56, 35.68], [0.82, 2.54, 35.71], [3.73, 3.78, 35.34], [5.24, 5.59, 35.18], [2.19, 4.96, 35.06], [0.28, 4.57, 34.8], [6.36, 5.51, 34.43], [4.02, 3.03, 34.24], [2.97, 7.15, 33.83], [1.11, 2.57, 33.68], [5.17, 3.08, 33.54], [6.66, 6.29, 33.35], [2.4, 5.1, 32.93], [3.34, 6.13, 32.96], [5.55, 7.01, 32.65], [4.51, 6.05, 32.38], [0.84, 3.63, 32.06], [1.47, 4.85, 31.95], [6.93, 3.35, 31.09], [6.05, 2.37, 31.35], [1.19, 5.72, 30.96], [6.88, 4.07, 29.96], [0.41, 5.33, 29.85], [5.14, 0.83, 30.43], [0.18, 6.11, 28.81], [3.98, 8.45, 53.0], [3.37, 0.1, 53.11], [4.19, 7.71, 51.97], [3.56, 1.44, 51.8], [5.03, 8.06, 50.86], [2.48, -0.04, 50.33], [3.45, 0.83, 50.56], [5.12, 2.3, 49.76], [4.38, 1.15, 49.58], [0.97, 8.51, 49.32], [2.04, 9.46, 49.05], [6.88, 8.61, 48.7], [5.94, 7.6, 48.71], [3.14, 8.75, 48.33], [1.63, 0.57, 48.13], [4.6, 0.03, 47.98], [6.51, 9.66, 47.87], [0.48, 0.54, 47.44], [2.83, 7.99, 47.25], [3.81, 2.08, 46.87], [5.71, 7.42, 46.61], [1.71, 8.09, 46.5], [0.2, 1.28, 46.33], [4.36, 0.05, 45.98], [3.46, 1.06, 46.01], [1.28, 2.0, 45.61], [2.34, 1.07, 45.26], [5.87, 8.56, 45.06], [4.81, 9.49, 44.71], [6.99, 8.55, 44.32], [0.82, 7.54, 44.35], [3.72, 8.76, 44.03], [5.21, 0.59, 43.8], [2.16, 9.88, 43.71], [0.26, 9.55, 43.44], [6.34, 0.49, 43.06], [4.01, 7.99, 42.94], [3.03, 2.11, 42.52], [1.13, 7.36, 42.29], [5.16, 8.05, 42.23], [6.64, 1.24, 41.96], [2.48, 0.07, 41.65], [3.38, 1.08, 41.67], [5.57, 2.0, 41.29], [4.51, 1.07, 40.94], [0.98, 8.56, 40.75], [2.04, 9.49, 40.39], [6.91, 8.57, 40.02], [6.01, 7.56, 40.04], [3.11, 8.73, 39.72], [1.63, 0.57, 39.46], [4.66, 9.85, 39.4], [6.56, 9.6, 39.16], [0.48, 0.51, 38.75], [2.81, 7.97, 38.63], [3.79, 2.07, 38.25], [5.69, 7.38, 37.98], [1.69, 8.07, 37.89], [0.19, 1.27, 37.66], [4.36, 0.05, 37.34], [3.46, 1.06, 37.37], [1.28, 2.0, 36.97], [2.34, 1.07, 36.63], [5.87, 8.56, 36.43], [4.81, 9.49, 36.08], [6.99, 8.55, 35.68], [0.82, 7.54, 35.71], [3.71, 8.76, 35.39], [5.24, 0.59, 35.18], [2.18, 9.88, 35.12], [0.3, 9.57, 34.83], [6.38, 0.52, 34.47], [3.99, 8.01, 34.28], [3.01, 2.13, 33.82], [1.07, 7.51, 33.67], [5.14, 8.07, 33.6], [6.71, 1.29, 33.39], [2.5, 0.02, 33.02], [3.4, 1.08, 33.02], [5.62, 1.98, 32.67], [4.56, 1.0, 32.38], [0.87, 8.65, 32.09], [1.68, 9.75, 31.95], [6.83, 8.58, 31.23], [5.93, 7.62, 31.39], [1.67, 0.57, 30.87], [6.69, 9.54, 30.25], [0.67, 0.46, 29.87], [5.8, 7.28, 29.03], [0.61, 1.21, 28.8]], "largest_force_eV_per_A": 0.038}, "notes_on_the_results": {"warnings": ["ZnAl₂S₄'s bare levels, and so the dipole, are those of its partly filled plane, and may be far from a real surface's. So may the line-up, where the crystals hardly bond.", "LiB₃O₅'s bare levels, and so the dipole, are those of its partly filled plane, and may be far from a real surface's. So may the line-up, where the crystals hardly bond.", "The joined cell has rearranged, moving an atom of Li in LiB₃O₅ by 2.0 Å, and another search could end elsewhere.", "Alone, the slab of LiB₃O₅ has rearranged, moving an atom of Li by 1.5 Å. Its bare levels are that slab's, and the work is measured against it."]}, "run_times": ["structure search with the learned potential PET-MAD and D3 (264 atoms): 1,419 s on 16 vCPUs (AMD EPYC).", "r²SCAN+rVV10 potentials and edges of a bulk crystal in our DFT code, 2 runs (14 to 36 atoms): 8 to 11 s each on 16 vCPUs (AMD EPYC, Intel Xeon).", "HSE06 band edges of a bulk crystal in our DFT code (14 atoms): 12 s on 16 vCPUs (AMD EPYC).", "HSE06 band edges of a bulk crystal in our DFT code (36 atoms): 11 s on 60 vCPUs (AMD EPYC).", "r²SCAN+rVV10 relaxation of a slab in our DFT code, 5 runs (84 to 264 atoms): 41 to 1,062 s each on 16 vCPUs (AMD EPYC, Intel Xeon).", "r²SCAN+rVV10 single point of a slab in our DFT code, 5 runs (84 to 264 atoms): 29 to 266 s each on 16 vCPUs (AMD EPYC)."]}